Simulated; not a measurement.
{"formula": "TlHIF7", "space_group": "P-1", "property": "effective masses", "method": {"name": "r²SCAN without spin–orbit coupling or phonons, as the bare bands' conductivity masses, averaged over each edge's carriers at 300 K", "program": "The DFT code and BoltzTraP2 26.3.1"}, "notes": ["A carrier's mass is the harmonic mean over directions.", "The distance to the next band is the least at one k-point, among the states within 0.1 eV of the edge.", "Spin–orbit coupling on its heavy atoms can change the masses markedly.", "Coordinates of k are in the reciprocal axes of the conventional cell.", "The remaining notes are on the crystal's structure and ground state.", "The gap of a halide in r²SCAN is typically 25 to 35% too narrow, by our tests.", "With spin–orbit coupling a gap in r²SCAN is usually too narrow, so it needn't be nearer the real one than the gap without."], "caution": "Some of these results are doubtful; see the notes after them.", "values": {"electron_mass_mₑ": 3.3, "electron_masses_by_direction_mₑ": {"at 17° from [1−10]": 2.1, "at 17° from [110]": 3.4, "at 18° from the normal to the ab plane": 7.2}, "electron_mass_within_layers_mₑ": 2.7, "electron_density_of_states_mass_mₑ": 5.0, "effective_density_of_conduction_states_at_300_K_per_cm3": 2.8e+20, "conduction_bottom_at": "near k = (−0.45, 0.45, 0.17)", "distance_to_the_next_conduction_band_eV": 0.0, "hole_mass_mₑ": 4.0, "hole_masses_by_direction_mₑ": {"at 21° from [1−10]": 2.2, "at 19° from [10−1]": 5.1, "at 21° from [101]": 10}, "hole_mass_within_layers_mₑ": 3.4, "hole_density_of_states_mass_mₑ": 5.6, "effective_density_of_valence_states_at_300_K_per_cm3": 3.3e+20, "valence_top_at": "zone-boundary point k = (0, 0, 0.5)", "distance_to_the_next_valence_band_eV": 0.08}, "structure": {"cell": {"a": 5.117, "b": 7.998, "c": 8.226, "alpha": 109.55, "beta": 104.88, "gamma": 92.29}, "sites": [["Tl", "2i", 0.1761, 0.3355, 0.2499], ["H", "2i", 0.1865, 0.7099, 0.5529], ["I", "2i", 0.3107, 0.1507, 0.745], ["F", "2i", 0.0525, 0.835, 0.5312], ["F", "2i", 0.117, 0.34, 0.8517], ["F", "2i", 0.2208, 0.0333, 0.8986], ["F", "2i", 0.2796, 0.6063, 0.5815], ["F", "2i", 0.3983, 0.9943, 0.2882], ["F", "2i", 0.4225, 0.7256, 0.0392], ["F", "2i", 0.4946, 0.3154, 0.672]], "relaxed_in": "r²SCAN", "starting_structure": "a guess, made by putting other elements into another crystal's structure, and relaxing or resizing it with learned potentials"}, "ground_state": {"method": "r²SCAN", "program": "dft", "energy_above_hull_meV_per_atom": 0, "magnetic_order": "none"}, "notes_on_the_results": {"notes": ["HSE06 puts the valence top near k = (−0.11, 0.04, 0.26), so the holes' masses may differ from these."], "on_the_method": {"known_error": "We have no test on bands as narrow as its electrons' and holes', whose masses depend strongly on the functional, and whose real carriers often hop as small polarons."}}, "run_times": {"this_property": ["r²SCAN single point with band energies, 5 runs (20 atoms, 45 k-points): from 14 s (bands at 292 k-points) to 44 s (bands at 270 k-points) on 16 vCPUs, summing to 1.8 min.", "r²SCAN single point with band energies (20 atoms, 45 k-points, bands at 2 k-points): 25 s on 4 vCPUs (Intel Xeon).", "BoltzTraP2, band interpolation and Boltzmann transport (20 atoms, 6 bands, 623 irreducible k-points): 7 s on 4 vCPUs (Intel Xeon).", "Together these used 31 vCPU-minutes."]}}